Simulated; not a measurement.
{"property": "how strain changes a point defect's energies", "host": "α-quartz", "formula": "SiO2", "defect": "C on a site of O paired with S on a site of O", "symbol": "C_O–S_O", "method": "Plane-wave PAW DFT, in a supercell of 144 sites with one k-point away from Γ, Gaussian smearing of 0.01 eV and no symmetry, at 0 K and without vibrations, dispersion or spin–orbit coupling. Each charge starts from its own lowest site, structure and spin, which a search of many sites, rebonded shapes and random moves had found in r²SCAN and HSE06, without strain and with an older build. HSE06 relaxed the atoms to 0.005 eV/Å without strain, and to 0.01 at each strain of the series. DD-r²SCAN and r²SCAN each moved the atoms again, without strain. Each method has its own lattice and elastic constants, and its cutoff's middle is 510 eV in HSE06, 570 eV in DD-r²SCAN and 570 eV in r²SCAN. DD-r²SCAN is a dielectric-dependent global hybrid on r²SCAN, whose 41.7% of exact exchange is the inverse of r²SCAN's optical permittivity. G₀W₀ gives only the slope of the host's gap, on r²SCAN's orbitals and lattice and among 4×4×2 k-points, and warned that its gap or screening isn't converged. Each relaxed cell was searched for lower electronic states, with an open shell's net spin held. A strained one starts from the unstrained structure and magnetic order, so another form may come lower under strain. Dipoles come from the stress less the perfect supercell's, averaged over the defect's own symmetry. Charged formation energies have Kumagai and Oba's correction, with r²SCAN's static permittivity and its slope in the strain. Their dipoles take the band edge's own slope, in place of the program's estimated offset.", "known_error": "Against measurements, and as a share of their mean size, HSE06 missed the volumes of 12 dopants in Si, Ge, GaAs and diamond by 20% on average, the pressure shifts of 16 levels in Si, Ge, GaAs and InP by 19%, and the traceless dipoles of 6 defects in Si and diamond by 26%, with every clear sign right. Most of those levels' shifts are largely the band's own. No other host was checked, and so no oxide or nitride.", "definitions": "Strain and stress are positive in tension. The conventional cell's a lies along x and its b in the plane of x and y, and tensors are listed as xx, yy, zz, yz, xz and xy. The elastic dipole is minus the formation energy's slope in the strain, with the atoms' chemical potentials fixed. The relaxation volume is that energy's slope in the pressure, where 1 Å³ is 6.24 meV/GPa. It's the crystal's change of volume at a fixed number of sites. An atom's listed neighbours are only its nearest, and may leave out bonds that are over about a tenth longer. A charged defect's values depend on where its electrons go, and have the Fermi level tied to the valence band's top unless they name the conduction band. Where a strain splits either edge, dipoles and slopes take its mean, while the series takes the highest valence state and the lowest conduction one. Under biaxial strain the crystal is a film on the named plane with a free face, and under uniaxial stress a bar along the named direction with free sides, both by linear elasticity. Slopes are for the printed orientation under each equivalent plane or direction. The series takes at each sign the one that lowers the energy most, as if the defect could turn. Each charge is oriented and turned by itself, so the difference of two charges' printed slopes needn't be a level's. The values hold only for the printed form and its copies under the host's symmetry. Any form on an unlike site or along an unlike bond wasn't strained, though it can lie close in energy and have slopes of the other sign.", "notes": ["In this host relaxation volumes, and the slopes that follow from them, can depend on the supercell's size. In r²SCAN a larger supercell changed 5 of 14 tested states' relaxation volumes in this host by 12 to 26%.", "A charged state's volume from the pressure series' energies is rough in this host. A level that involves a strongly relaxed state can depend on the cell. ", "By the search it can also take the charge -2, -1, +2 and +3, at which it wasn't strained.", "All the methods share a supercell and k-point that needn't have the host's symmetry. Where an unpaired electron has nearly equal orbitals to choose from, that can pick one or turn the dipole."], "host_crystal": {"space_group": "P3_221", "a_b_c_Å": {"HSE06": [4.982, 4.982, 5.467], "DD-r²SCAN": [4.904, 4.904, 5.392], "r²SCAN": [4.919, 4.919, 5.416]}, "volume_per_atom_Å3": {"HSE06": 13.06, "DD-r²SCAN": 12.48, "r²SCAN": 12.61}, "bulk_modulus_GPa": {"HSE06": 32, "DD-r²SCAN": 36, "r²SCAN": 38}, "elastic_constants_in_HSE06_GPa": {"C11": 87, "C12": -3, "C13": 7, "C14": 20, "C24": -20, "C33": 94, "C44": 55, "C56": 20, "C66": 45}, "band_gap_eV": {"HSE06": 7.7, "DD-r²SCAN": 10.63, "r²SCAN": 6.61}, "gap_under_pressure_meV_per_GPa": {"HSE06": 105.0, "DD-r²SCAN": 129.0, "r²SCAN": 93.1, "G₀W₀": 77.2}, "dipole_to_add_per_unit_charge_for_the_conduction_band_in_HSE06_eV": [3.5, 3.5, 3.0, 0.0, 0.0, 0.0]}, "states": [{"charge": 1, "net_spin_μB": 1, "structure_in_HSE06": {"point_group_within_0.04_Å": "1", "in_words": "One C lies between the sites, with 1 S at 1.77 Å and 2 Si at 1.88 Å. One S lies between the sites, with 1 C at 1.77 Å and 2 Si at 2.19 to 2.30 Å. A site of O, which in the perfect crystal has 2 neighbours at a mean 1.61 Å, is empty, with 2 Si at 1.85 to 1.88 Å from its middle. A site of O, which in the perfect crystal has 2 neighbours at a mean 1.61 Å, is empty, with 1 Si at 1.71 Å and 1 Si at 2.12 Å from its middle. The host's other largest moves are O by 0.64 Å, O by 0.54 Å, Si by 0.51 Å and O by 0.46 Å. The largest moments, in μB, are 0.59 on C and 0.14 on S.", "nearest_atoms_Å": ["C 0.59 0.12 -0.38", "S -0.89 0.01 0.58", "Si -2.95 -0.73 -0.15", "Si 0.34 1.28 -1.83", "Si 1.92 -1.07 0.21", "Si -0.14 -1.26 2.20", "O -0.53 0.37 -2.83", "O 1.19 -1.78 1.50", "O 0.00 -0.14 3.32"]}, "Bader_charges_and_volumes_in_HSE06": "C -1.41 e and 17.8 Å³; S -0.77 e and 23.8 Å³; the perfect host's O -1.68 e and 18.2 Å³; the perfect host's Si +3.35 e and 2.7 Å³", "elastic_dipole_eV": {"HSE06": [-3.9, 0.5, 3.6, 1.3, 3.9, -2.2], "DD-r²SCAN": [-2.9, 1.8, 5.3, 0.7, 4.2, -2.1], "r²SCAN": [-2.1, 2.3, 5.9, 0.6, 4.2, -1.9]}, "relaxation_volume_Å3": {"HSE06": -1.0, "DD-r²SCAN": 5.1, "r²SCAN": 7.1}, "relaxation_volume_with_the_Fermi_level_at_the_conduction_band_Å3": {"HSE06": 15.9, "DD-r²SCAN": 25.7, "r²SCAN": 22.1}, "slopes_of_the_formation_energy": {"meV_per_%_of_biaxial_strain": {"(0 0 1)": {"HSE06": 39, "DD-r²SCAN": 19, "r²SCAN": 11}}, "meV_per_%_of_strain_under_uniaxial_stress": {"[1 0 0]": {"HSE06": 47, "DD-r²SCAN": 38, "r²SCAN": 33}, "[1 1 0]": {"HSE06": 37, "DD-r²SCAN": 29, "r²SCAN": 23}, "[0 1 0]": {"HSE06": -28, "DD-r²SCAN": -42, "r²SCAN": -42}}}}, {"charge": 0, "net_spin_μB": 0, "structure_in_HSE06": {"point_group_within_0.1_Å": "1", "in_words": "One C lies between the sites, with 1 S at 1.78 Å and 2 Si at 1.79 to 1.80 Å. One S lies between the sites, with 1 C at 1.78 Å and 2 Si at 2.16 to 2.24 Å. A site of O, which in the perfect crystal has 2 neighbours at a mean 1.61 Å, is empty, with 2 Si at 1.78 to 1.80 Å from its middle. A site of O, which in the perfect crystal has 2 neighbours at a mean 1.61 Å, is empty, with 1 Si at 1.61 Å and 1 Si at 2.05 Å from its middle. The host's other largest moves are O by 0.62 Å, O by 0.57 Å, O by 0.54 Å and Si by 0.44 Å.", "nearest_atoms_Å": ["C 0.60 0.14 -0.36", "S -0.90 0.07 0.60", "Si -2.86 -0.77 -0.11", "Si 0.35 1.22 -1.77", "Si 1.83 -1.06 0.14", "Si -0.17 -1.24 2.14", "O -0.51 0.42 -2.90", "O 1.15 -1.83 1.45", "O 0.05 -0.19 3.32"]}, "Bader_charges_and_volumes_in_HSE06": "C -1.88 e and 19.7 Å³; S -0.95 e and 23.9 Å³", "elastic_dipole_eV": {"HSE06": [-1.6, 2.6, 4.2, 1.8, 3.0, -3.2], "DD-r²SCAN": [-0.5, 4.2, 6.0, 1.3, 3.1, -3.2], "r²SCAN": [0.1, 4.7, 6.3, 1.3, 3.2, -2.9]}, "relaxation_volume_Å3": {"HSE06": 7.8, "DD-r²SCAN": 13.4, "r²SCAN": 14.5}, "slopes_of_the_formation_energy": {"meV_per_%_of_biaxial_strain": {"(0 0 1)": {"HSE06": -3, "DD-r²SCAN": -27, "r²SCAN": -33}}, "meV_per_%_of_strain_under_uniaxial_stress": {"[1 0 0]": {"HSE06": 27, "DD-r²SCAN": 21, "r²SCAN": 17}, "[1 1 0]": {"HSE06": 23, "DD-r²SCAN": 15, "r²SCAN": 10}, "[0 1 0]": {"HSE06": -55, "DD-r²SCAN": -70, "r²SCAN": -68}}}}], "levels": [{"transition": "(+1/0)", "above_the_valence_band_eV": {"HSE06": 3.53, "DD-r²SCAN": 5.42, "r²SCAN": 2.81}, "growth_of_its_distance_from_the_valence_band_meV_per_GPa": {"HSE06": 55, "DD-r²SCAN": 52, "r²SCAN": 46}, "growth_of_its_distance_from_the_conduction_band_meV_per_GPa": {"HSE06": 51, "DD-r²SCAN": 77, "r²SCAN": 47}}], "agreement_of_the_methods": "Each of the defect's volumes and slopes has 3 methods. Of the 13 that aren't close to zero, they differ on the sign of 1 (the volume of the charge +1), and their range is a median 38% of the largest size. They agree on the order of the charges' volumes.", "series_in_HSE06": {"hydrostatic_pressure": {"volume_change_%": [-1.5, 0.0, 1.5], "pressure_GPa": [0.52, 0.0, -0.45], "band_gap_eV": [7.754, 7.702, 7.649], "charge_+1": {"change_in_formation_energy_meV": [2, 0, 13], "the_same_at_the_conduction_band_meV": [54, 0, -40], "mean_distance_from_C_to_its_1_nearest_S_Å": [1.764, 1.769, 1.774], "mean_distance_from_S_to_its_1_nearest_C_Å": [1.764, 1.769, 1.774]}, "charge_0": {"change_in_formation_energy_meV": [28, 0, -16], "mean_distance_from_C_to_its_1_nearest_S_Å": [1.777, 1.781, 1.786], "mean_distance_from_S_to_its_1_nearest_C_Å": [1.777, 1.781, 1.786]}, "(+1/0)_above_the_valence_band_eV": [3.552, 3.526, 3.497]}, "biaxial_strain_on_(0 0 1)": {"strain_%": [-2.0, -1.0, 0.0, 1.0, 2.0], "stress_GPa": [-1.82, -0.88, 0.0, 0.78, 1.53], "volume_change_per_unit_strain": 1.85, "band_gap_eV": [7.834, 7.768, 7.702, 7.633, 7.55], "rise_of_the_valence_top_beyond_its_mean_slope_meV": [-1, -1, 0, 4, 21], "charge_+1": {"change_in_formation_energy_meV": [-56, -34, 0, 51, 137], "the_same_at_the_conduction_band_meV": [76, 32, 0, -18, -15], "mean_distance_from_C_to_its_1_nearest_S_Å": [1.757, 1.763, 1.769, 1.775, 1.783], "mean_distance_from_S_to_its_1_nearest_C_Å": [1.757, 1.763, 1.769, 1.775, 1.783]}, "charge_0": {"change_in_formation_energy_meV": [31, 10, 0, 6, 36], "mean_distance_from_C_to_its_1_nearest_S_Å": [1.769, 1.775, 1.781, 1.788, 1.797], "mean_distance_from_S_to_its_1_nearest_C_Å": [1.769, 1.775, 1.781, 1.788, 1.797]}, "(+1/0)_above_the_valence_band_eV": [3.613, 3.569, 3.526, 3.481, 3.426]}, "uniaxial_stress_along_[1 0 0]_unless_another_is_named": {"strain_%": [-1.0, 0.0, 1.0], "stress_GPa": [-0.8, 0.0, 0.8], "volume_change_per_unit_strain": 0.89, "band_gap_eV": [7.733, 7.702, 7.657], "rise_of_the_valence_top_beyond_its_mean_slope_meV": [0, 0, 13], "charge_+1": {"direction": ["[1 0 0]", null, "[0 1 0]"], "change_in_formation_energy_meV": [-45, 0, -11], "the_same_at_the_conduction_band_meV": [-14, 0, -56], "mean_distance_from_C_to_its_1_nearest_S_Å": [1.766, 1.769, 1.773], "mean_distance_from_S_to_its_1_nearest_C_Å": [1.766, 1.769, 1.773]}, "charge_0": {"direction": ["[1 0 0]", null, "[0 1 0]"], "change_in_formation_energy_meV": [-25, 0, -51], "mean_distance_from_C_to_its_1_nearest_S_Å": [1.778, 1.781, 1.785], "mean_distance_from_S_to_its_1_nearest_C_Å": [1.778, 1.781, 1.785]}, "(+1/0)_above_the_valence_band_eV": [3.546, 3.526, 3.486]}}, "run_times": ["HSE06 relaxation and search for lower states of the perfect supercell, in the DFT code (144 atoms): 24 s on one H200.", "HSE06 relaxation and search for lower states, in the DFT code, 2 runs (144 atoms): 29 s each on one H100.", "HSE06 relaxations and searches for lower states under strain of the perfect supercell, in the DFT code (144 atoms): 37 s on one H100.", "HSE06 relaxations and searches for lower states under strain of the perfect supercell, in the DFT code, 3 runs (144 atoms): 38 to 68 s each on one H200.", "HSE06 relaxations and searches for lower states under strain, in the DFT code, 2 runs (144 atoms): 143 to 149 s each on one H100.", "DD-r²SCAN relaxation and search for lower states of the perfect supercell, in the DFT code (144 atoms): 47 s on one H200.", "DD-r²SCAN relaxation and search for lower states, in the DFT code, 2 runs (144 atoms): 39 to 45 s each on one H100.", "r²SCAN relaxation and search for lower states of the perfect supercell, in the DFT code (144 atoms): 97 s on 8 vCPUs (AMD EPYC).", "r²SCAN relaxation and search for lower states, in the DFT code, 2 runs (144 atoms): 134 to 189 s each on 8 vCPUs (AMD EPYC 9755)."]}